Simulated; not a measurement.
{"series": "Rh clusters on bare RuAl(110)", "what_changes": "the number of atoms", "about": "These values are gathered from the members' own records, and the series may have further members that aren't given here. A pair of members is compared in the methods that have both. The methods disagree on it if two put it in opposite orders, each by more than any stated margin, and it's otherwise too close to tell if one is within that margin. Signs are counted likewise. A percentage is null where the mean size is within the margin. Agreement between methods doesn't show that they're right.", "quantities": [{"quantity": "heaped less flat, for the whole cluster (positive if flat is lower), in eV", "methods_and_checks": ["Slab DFT in our DFT code, on the lowest flat and heaped clusters that a search with learned potentials and DFT found. Each semilocal method relaxed those, and any hybrid's or VASP's values are single points. A positive binding is a gain. One that breaks or much stretches a bond of the slab counts as reacted, and is used only where no other was found, or where most clusters react. A cluster is heaped if an atom sits on top of others, or stands over 1.2 Å above one and clearly further from the slab, so an upright one counts. Any other is called flat, and can be tilted, puckered or even three-dimensional. Either may be a saddle. This method missed our own marks against measurements. In r²SCAN+rVV10, dimers' binding on metals had a median error of 47% (0.09 eV; always guessing the measured median gives 34%), too strong in 6 of 14, with the right sign in 10 of 11 changes over 0.1 eV. Lone atoms' binding, nearly all on metals, had a median error of 26% (0.53 eV; always guessing the measured median gives 15%), too strong in 21 of 26, with the right sign in 48 of 62 changes over 0.1 eV. Whether the flat cluster of six is the lower gave the observed wetting in 50 of 59 pairs, and wrongly said 'wets' in 9 and 'does not wet' in 0, while guessing that metals alone are wetted gets 50. No nitride, silica or passivated face was among these. The search can miss a form's lowest cluster, and the slab, its mesh or a sheet's cell can be too small. A search of twice the effort from another seed, on 25 random pairs whose surface mostly stays intact, ended over 0.1 eV lower for 8 of 129 structures and as much higher for 1 (by at most 1.2 eV, or 11% of that one's binding against free atoms). It found 6 forms that the first hadn't, and missed 3. With a denser mesh (and a metal one layer thicker) or a wider sheet, the binding per atom of 12 clusters of four against free atoms moved by at most 0.09 eV (2%). Heaped less flat moved by at most 0.11 eV (10% of its mean size), but for one case whose new search missed the lowest heap, by 2.0 eV."], "members": [{"member": "2 atoms", "note": "In r²SCAN+rVV10 its lone adatom is another, from a wider search. Its own record lists doubts.", "PBEsol": 3.31, "r²SCAN+rVV10": 3.17, "RPBE": 2.7}, {"member": "3 atoms", "note": "In r²SCAN+rVV10 its lone adatom is another, from a wider search. Its own record lists doubts.", "PBEsol": 2.48, "r²SCAN+rVV10": 2.37, "RPBE": 2.04}, {"member": "4 atoms", "note": "In r²SCAN+rVV10 its lone adatom is another, from a wider search. Its own record lists doubts.", "PBEsol": 1.44, "r²SCAN+rVV10": 1.6, "RPBE": 1.29}, {"member": "5 atoms", "note": "In r²SCAN+rVV10 its lone adatom is another, from a wider search. Its own record lists doubts.", "PBEsol": 1.26, "r²SCAN+rVV10": 1.15, "RPBE": 1.16}, {"member": "6 atoms", "note": "In r²SCAN+rVV10 its lone adatom is another, from a wider search. Its own record lists doubts.", "PBEsol": 1.17, "r²SCAN+rVV10": 1.23, "RPBE": 1.1}], "agreement": {"margin": 0.05, "all methods": {"on_each_member's_sign": {"agree": 5, "disagree": 0}, "on_each_pair's_order": {"agree": 9, "disagree": 1}}, "r²SCAN+rVV10 against PBEsol": {"on_each_member's_sign": {"agree": 5, "disagree": 0}, "on_each_pair's_order": {"agree": 9, "disagree": 1}, "mean_difference": -0.028, "mean_absolute_difference_as_percent_of_the_mean_size": 6.0, "mean_absolute_difference_in_changes_between_members_as_percent_of_their_mean_size": 14.0}, "RPBE against PBEsol": {"on_each_member's_sign": {"agree": 5, "disagree": 0}, "on_each_pair's_order": {"agree": 10, "disagree": 0}, "mean_difference": -0.274, "mean_absolute_difference_as_percent_of_the_mean_size": 14.2, "mean_absolute_difference_in_changes_between_members_as_percent_of_their_mean_size": 25.8}}}, {"quantity": "binding of the last atom, against a lone adatom, in eV", "methods_and_checks": ["Slab DFT in our DFT code, on the lowest flat and heaped clusters that a search with learned potentials and DFT found. Each semilocal method relaxed those, and any hybrid's or VASP's values are single points. A positive binding is a gain. One that breaks or much stretches a bond of the slab counts as reacted, and is used only where no other was found, or where most clusters react. A cluster is heaped if an atom sits on top of others, or stands over 1.2 Å above one and clearly further from the slab, so an upright one counts. Any other is called flat, and can be tilted, puckered or even three-dimensional. Either may be a saddle. This method missed our own marks against measurements. In r²SCAN+rVV10, dimers' binding on metals had a median error of 47% (0.09 eV; always guessing the measured median gives 34%), too strong in 6 of 14, with the right sign in 10 of 11 changes over 0.1 eV. Lone atoms' binding, nearly all on metals, had a median error of 26% (0.53 eV; always guessing the measured median gives 15%), too strong in 21 of 26, with the right sign in 48 of 62 changes over 0.1 eV. Whether the flat cluster of six is the lower gave the observed wetting in 50 of 59 pairs, and wrongly said 'wets' in 9 and 'does not wet' in 0, while guessing that metals alone are wetted gets 50. No nitride, silica or passivated face was among these. The search can miss a form's lowest cluster, and the slab, its mesh or a sheet's cell can be too small. A search of twice the effort from another seed, on 25 random pairs whose surface mostly stays intact, ended over 0.1 eV lower for 8 of 129 structures and as much higher for 1 (by at most 1.2 eV, or 11% of that one's binding against free atoms). It found 6 forms that the first hadn't, and missed 3. With a denser mesh (and a metal one layer thicker) or a wider sheet, the binding per atom of 12 clusters of four against free atoms moved by at most 0.09 eV (2%). Heaped less flat moved by at most 0.11 eV (10% of its mean size), but for one case whose new search missed the lowest heap, by 2.0 eV."], "members": [{"member": "2 atoms", "note": "In r²SCAN+rVV10 its lone adatom is another, from a wider search. Its own record lists doubts.", "PBEsol": 0.34, "RPBE": 0.28}, {"member": "3 atoms", "note": "In r²SCAN+rVV10 its lone adatom is another, from a wider search. Its own record lists doubts.", "PBEsol": 0.73, "RPBE": 0.56}, {"member": "4 atoms", "note": "In r²SCAN+rVV10 its lone adatom is another, from a wider search. Its own record lists doubts.", "PBEsol": 0.11, "RPBE": 0.1}, {"member": "5 atoms", "note": "In r²SCAN+rVV10 its lone adatom is another, from a wider search. Its own record lists doubts.", "PBEsol": 0.74, "RPBE": 0.6}, {"member": "6 atoms", "note": "In r²SCAN+rVV10 its lone adatom is another, from a wider search. Its own record lists doubts.", "PBEsol": 0.76, "r²SCAN+rVV10": 0.78, "RPBE": 0.54}]}, {"quantity": "energy per atom over the bulk metal, in eV", "methods_and_checks": ["Slab DFT in our DFT code, on the lowest flat and heaped clusters that a search with learned potentials and DFT found. Each semilocal method relaxed those, and any hybrid's or VASP's values are single points. A positive binding is a gain. One that breaks or much stretches a bond of the slab counts as reacted, and is used only where no other was found, or where most clusters react. A cluster is heaped if an atom sits on top of others, or stands over 1.2 Å above one and clearly further from the slab, so an upright one counts. Any other is called flat, and can be tilted, puckered or even three-dimensional. Either may be a saddle. This method missed our own marks against measurements. In r²SCAN+rVV10, dimers' binding on metals had a median error of 47% (0.09 eV; always guessing the measured median gives 34%), too strong in 6 of 14, with the right sign in 10 of 11 changes over 0.1 eV. Lone atoms' binding, nearly all on metals, had a median error of 26% (0.53 eV; always guessing the measured median gives 15%), too strong in 21 of 26, with the right sign in 48 of 62 changes over 0.1 eV. Whether the flat cluster of six is the lower gave the observed wetting in 50 of 59 pairs, and wrongly said 'wets' in 9 and 'does not wet' in 0, while guessing that metals alone are wetted gets 50. No nitride, silica or passivated face was among these. The search can miss a form's lowest cluster, and the slab, its mesh or a sheet's cell can be too small. A search of twice the effort from another seed, on 25 random pairs whose surface mostly stays intact, ended over 0.1 eV lower for 8 of 129 structures and as much higher for 1 (by at most 1.2 eV, or 11% of that one's binding against free atoms). It found 6 forms that the first hadn't, and missed 3. With a denser mesh (and a metal one layer thicker) or a wider sheet, the binding per atom of 12 clusters of four against free atoms moved by at most 0.09 eV (2%). Heaped less flat moved by at most 0.11 eV (10% of its mean size), but for one case whose new search missed the lowest heap, by 2.0 eV."], "members": [{"member": "2 atoms", "note": "In r²SCAN+rVV10 its lone adatom is another, from a wider search. Its own record lists doubts.", "PBEsol": 0.79, "r²SCAN+rVV10": 0.75, "RPBE": 0.51}, {"member": "3 atoms", "note": "In r²SCAN+rVV10 its lone adatom is another, from a wider search. Its own record lists doubts.", "PBEsol": 0.6, "RPBE": 0.37}, {"member": "4 atoms", "note": "In r²SCAN+rVV10 its lone adatom is another, from a wider search. Its own record lists doubts.", "PBEsol": 0.66, "r²SCAN+rVV10": 0.61, "RPBE": 0.42}, {"member": "5 atoms", "note": "In r²SCAN+rVV10 its lone adatom is another, from a wider search. Its own record lists doubts.", "PBEsol": 0.57, "r²SCAN+rVV10": 0.56, "RPBE": 0.35}, {"member": "6 atoms", "note": "In r²SCAN+rVV10 its lone adatom is another, from a wider search. Its own record lists doubts.", "PBEsol": 0.51, "r²SCAN+rVV10": 0.47, "RPBE": 0.31}]}]}